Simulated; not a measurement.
{"series": "Pairs of Sc on a site of Hf with a defect on a site of Hf in polar Hf0.5Zr0.5O2 with its cations ordered, at the charge -3", "what_changes": "the partner", "about": "These values are gathered from the members' own records, and the series may have further members that aren't given here. A pair of members is compared in the methods that have both. The methods disagree on it if two put it in opposite orders, each by more than any stated margin, and it's otherwise too close to tell if one is within that margin. Signs are counted likewise. A percentage is null where the mean size is within the margin. Agreement between methods doesn't show that they're right.", "quantities": [{"quantity": "the relaxation volume with the Fermi level tied to the valence band's edge, in Å³", "methods_and_checks": ["Plane-wave PAW DFT, from supercells' stresses, with each method on its own lattice. Against measurements, and as a share of their mean size, HSE06 missed the volumes of 12 dopants in Si, Ge, GaAs and diamond by 20% on average, the pressure shifts of 16 levels in Si, Ge, GaAs and InP by 19%, and the traceless dipoles of 6 defects in Si and diamond by 26%, with every clear sign right. Most of those levels' shifts are largely the band's own. No other host was checked, and so no oxide or nitride."], "members": [{"member": "Mg on a site of Hf", "note": "In the search this pair lay above its separated parts at every Fermi level, so it isn't bound, and would last only while they can't move.", "HSE06": 4.3, "DD-r²SCAN": 4.5, "r²SCAN": 4.4}, {"member": "Sr on a site of Hf", "note": "In the search this pair lay above its separated parts at every Fermi level, so it isn't bound, and would last only while they can't move.", "HSE06": 16.4, "DD-r²SCAN": 16.7, "r²SCAN": 16.8}], "agreement": {"margin": 0.7, "all methods": {"on_each_member's_sign": {"agree": 2, "disagree": 0}, "on_each_pair's_order": {"agree": 1, "disagree": 0}}, "DD-r²SCAN against HSE06": {"on_each_member's_sign": {"agree": 2, "disagree": 0}, "on_each_pair's_order": {"agree": 1, "disagree": 0}, "mean_difference": 0.25, "mean_absolute_difference_as_percent_of_the_mean_size": 2.4, "mean_absolute_difference_in_changes_between_members_as_percent_of_their_mean_size": 0.8}, "r²SCAN against HSE06": {"on_each_member's_sign": {"agree": 2, "disagree": 0}, "on_each_pair's_order": {"agree": 1, "disagree": 0}, "mean_difference": 0.25, "mean_absolute_difference_as_percent_of_the_mean_size": 2.4, "mean_absolute_difference_in_changes_between_members_as_percent_of_their_mean_size": 2.5}}}]}